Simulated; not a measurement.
{"material": "amorphous Ge₂₁Si₁₅Te₆₄", "family": "chalcogenide glasses", "design": {"Ge": 21, "As": 0, "Sb": 0, "Si": 15, "Ga": 0, "chalcogens": {"Te": 100}}, "nominal_atomic_percent": {"Ge": 21, "Si": 15, "Te": 64.0}, "method": "One small cell of this glass, which a learned potential quenched from the melt. r²SCAN-D3 in the DFT code relaxed the atoms without spin, in a cell whose volume the potential had set, and HSE06 was run on the result. A gap lies between a cell's highest filled and lowest empty levels at Γ. The gap without tail states leaves about four orbitals per hundred atoms out of each band. The formation energy is from the elements' crystals, with no correction. The quench is many orders of magnitude faster than any real melt's, and the glass has no hydrogen or pores, so a deposited film may be denser or lighter. This composition may crystallise or unmix when it is really melted. In tests r²SCAN-D3 lowered the potential's resting cells by 20 to 75 meV/atom, so the potential's structures are approximate.", "check_against_measurements": "None of these values has been checked against measurements.", "atoms_in_the_cell": {"Ge": 17, "Si": 12, "Te": 51}, "shows_crystalline_order": false, "formation_energy_ev_per_atom": 0.038, "r2scan_gap_ev": 0.575, "r2scan_gap_without_tail_states_ev": 1.113, "hse06_gap_ev": 0.832, "hse06_gap_without_tail_states_ev": 1.468, "relaxation": {"converged": true, "steps": 22, "energy_change_ev": -2.532, "largest_force_left_ev_per_angstrom": 0.064}, "structure_from_the_learned_potential": {"cubic_cell_side_angstrom": 14.085, "positions_angstrom": {"Ge": [[10.008, 10.157, 10.83], [12.085, 8.998, 13.274], [0.549, 7.711, 5.17], [10.087, 5.841, 5.506], [5.756, 2.434, 9.541], [8.998, 9.645, 7.784], [12.035, 4.149, 1.154], [2.571, 0.459, 10.668], [2.627, 8.848, 7.74], [13.539, 2.881, 13.655], [9.076, 9.84, 5.252], [4.576, 2.635, 1.933], [5.681, 9.734, 7.335], [9.577, 13.579, 7.864], [2.248, 0.583, 3.368], [9.424, 11.231, 1.996], [3.448, 6.591, 2.066]], "Si": [[10.558, 3.553, 4.817], [9.199, 3.26, 7.871], [10.092, 3.112, 12.288], [3.535, 7.619, 11.214], [1.864, 10.798, 6.591], [1.673, 7.612, 12.603], [0.95, 13.912, 13.718], [4.423, 9.407, 0.016], [7.501, 2.605, 6.387], [1.431, 13.835, 7.13], [8.13, 2.733, 9.887], [11.211, 8.027, 2.538]], "Te": [[10.032, 5.646, 8.097], [2.079, 1.98, 12.857], [10.058, 13.461, 3.413], [11.291, 9.049, 8.841], [12.397, 3.602, 11.416], [2.005, 12.735, 1.604], [1.54, 1.748, 8.648], [8.25, 2.915, 3.967], [3.3, 5.63, 9.696], [0.228, 0.536, 5.077], [5.679, 1.51, 13.898], [12.685, 0.472, 0.216], [8.451, 4.77, 11.349], [11.603, 11.777, 12.155], [4.784, 1.038, 3.997], [1.911, 2.852, 2.082], [7.239, 0.117, 6.682], [6.719, 11.005, 5.159], [7.89, 7.057, 4.645], [4.331, 7.82, 6.074], [9.268, 0.935, 11.227], [12.672, 3.324, 3.514], [5.082, 14.051, 10.132], [8.811, 7.464, 2.014], [4.834, 8.946, 2.416], [5.532, 7.553, 12.74], [8.157, 11.596, 9.476], [3.588, 12.643, 6.455], [10.773, 12.133, 5.685], [2.005, 5.567, 13.99], [5.293, 11.514, 12.985], [12.001, 10.363, 1.961], [9.561, 8.32, 12.634], [6.242, 13.108, 0.961], [11.18, 2.081, 6.855], [0.518, 7.365, 7.773], [5.578, 5.003, 2.231], [9.33, 12.474, 13.676], [4.629, 3.899, 11.405], [1.135, 12.558, 11.599], [12.756, 6.706, 1.044], [11.888, 7.711, 4.973], [3.632, 9.825, 10.01], [9.636, 3.244, 0.672], [7.247, 7.854, 8.41], [1.11, 10.123, 4.3], [1.869, 9.626, 14.063], [0.074, 11.874, 8.001], [13.683, 7.86, 11.258], [5.34, 3.583, 7.184], [1.944, 5.793, 4.122]]}}, "structure_relaxed_by_dft": {"cubic_cell_side_angstrom": 14.085, "positions_angstrom": {"Ge": [[10.138, 10.239, 10.52], [11.968, 9.016, 13.049], [1.447, 7.785, 5.25], [10.097, 5.939, 5.736], [5.799, 2.779, 9.573], [9.012, 9.776, 7.31], [12.1, 3.912, 1.161], [2.411, 0.855, 10.755], [2.482, 8.986, 7.83], [13.509, 2.42, 13.733], [9.12, 9.981, 4.772], [4.564, 2.589, 2.442], [5.475, 9.983, 6.776], [9.911, 13.641, 7.786], [2.261, 0.482, 3.473], [9.272, 10.843, 1.791], [3.328, 6.556, 1.949]], "Si": [[10.421, 3.654, 4.921], [9.241, 3.471, 7.964], [10.11, 2.731, 12.313], [3.441, 7.733, 11.1], [1.656, 10.961, 6.744], [1.554, 7.725, 12.438], [1.373, 13.764, 13.894], [4.265, 9.518, 0.076], [7.552, 2.74, 6.53], [1.307, 13.941, 7.272], [8.175, 2.822, 9.949], [11.21, 7.656, 2.458]], "Te": [[10.034, 5.832, 8.348], [2.149, 2.084, 13.174], [9.757, 13.247, 3.054], [11.343, 9.261, 8.441], [12.451, 2.927, 11.41], [2.716, 12.724, 1.654], [1.273, 1.962, 8.638], [8.161, 2.902, 4.07], [3.097, 5.632, 9.717], [0.183, 0.113, 5.01], [5.905, 1.736, 0.309], [13.108, 0.034, 0.669], [8.682, 4.675, 11.617], [11.718, 11.732, 12.019], [4.647, 0.855, 4.44], [1.916, 2.791, 2.359], [7.378, 0.33, 7.25], [6.678, 11.034, 4.688], [7.878, 7.123, 4.919], [3.988, 7.662, 6.069], [8.872, 0.787, 11.246], [12.54, 3.303, 3.639], [4.899, 0.395, 10.158], [8.892, 6.774, 2.247], [4.696, 8.786, 2.442], [5.418, 7.79, 12.666], [8.275, 11.572, 9.166], [3.506, 12.714, 6.929], [10.754, 12.339, 5.486], [2.17, 5.638, 13.81], [5.884, 11.29, 13.375], [11.855, 10.059, 1.829], [9.412, 8.5, 12.252], [6.663, 13.282, 1.135], [11.207, 2.25, 6.942], [0.535, 7.259, 7.76], [5.351, 5.058, 2.685], [9.442, 12.505, 13.592], [4.73, 4.222, 11.442], [1.61, 12.604, 11.66], [12.316, 6.437, 0.47], [12.001, 7.522, 4.877], [3.738, 9.876, 9.855], [10.057, 2.395, 0.709], [7.096, 8.06, 7.875], [0.859, 10.245, 4.514], [1.697, 9.74, 13.935], [14.011, 12.059, 8.245], [13.604, 7.634, 11.038], [5.396, 3.851, 7.222], [1.029, 6.416, 3.129]]}}, "run_times": ["a learned potential's quench at 0.5 K/ps in LAMMPS, 4 melts to a run, 4 runs (400 atoms): 3,989 to 4,137 s each on 4 vCPUs (Intel Xeon).", "a learned potential's quench of 6 small cells in LAMMPS (80 atoms): 245 s on 4 vCPUs (AMD EPYC).", "r²SCAN-D3 relaxation, 6 runs (80 to 81 atoms): 161 to 394 s each on 16 vCPUs (AMD EPYC, Intel Xeon).", "r²SCAN-D3 single point, 6 runs (80 to 81 atoms): 10 to 18 s each on 16 vCPUs (AMD EPYC, Intel Xeon).", "HSE06 single point, 6 runs (80 to 81 atoms): 30 to 99 s each on 16 vCPUs (AMD EPYC, Intel Xeon)."]}